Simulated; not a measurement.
{"property": "nucleation of a metal on a surface: a small cluster, flat against heaped", "metal": "Nb", "atoms": 5, "substrate": "bare monoclinic HfO₂(-111)", "series": ["Nb clusters on bare monoclinic HfO₂(-111), by the number of atoms", "Clusters of 5 atoms on bare monoclinic HfO₂(-111), by the metal", "Clusters of 5 Nb atoms, by the substrate"], "slab": "The slab was cut from the bulk crystal, with 3 trilayers, of which the lowest is held. Its back is bare and relaxed. Its cell has 108 atoms.", "method": "Plane-wave PAW DFT, with a dipole correction, a 2×2 k-mesh and 0.03 eV of Gaussian smearing, from which the energies are extrapolated to none. r²SCAN+rVV10 (cutoff 570 eV) chose the structures. PBEsol (510 eV) and rev-vdW-DF2 (510 eV) relaxed those again wherever they give a value, with no wider search. All are on r²SCAN+rVV10's lattice. In the DFT code each final energy had a search for lower electronic states with collinear spins, which doesn't try every magnetic order. There is no spin–orbit, zero-point or thermal term, and no vibrations were calculated. The free atom is in each method's lowest state, which needn't be the real atom's.", "search": "The learned potentials PET-MAD-S v1.6.0 and PET-OMat-S v1.0.0 (with D3) and a third one relaxed 470 random, grown and altered starts, and any that split or came within 4.3 Å of its periodic image was dropped. r²SCAN+rVV10 at 450 eV on a 1×1 k-mesh shifted off Γ began to relax 25 of their low structures, and went on with 6, of which 3 had the full settings. A potential also chose some of the relaxations' steps, but every structure here ends on DFT's own forces (at most 0.06 eV/Å, or 0.08 in the other relaxed methods).", "definitions": "A cluster is heaped if an atom sits on top of others, or stands over 1.2 Å above one and clearly further from the slab, so an upright one counts. Any other is called flat, and can be tilted, puckered or even three-dimensional. Either may be a saddle. One under which a bond of the slab has parted counts apart, as reacted. Reactions, alloying and defects weren't searched for. But for their difference, the energies are of the lower of flat and heaped, and a positive binding is a gain.", "known_errors": "This method missed our own marks against measurements. In r²SCAN+rVV10, dimers' binding on metals had a median error of 47% (0.09 eV; always guessing the measured median gives 34%), too strong in 6 of 14, with the right sign in 10 of 11 changes over 0.1 eV. Lone atoms' binding, nearly all on metals, had a median error of 26% (0.53 eV; always guessing the measured median gives 15%), too strong in 21 of 26, with the right sign in 48 of 62 changes over 0.1 eV. Whether the flat cluster of six is the lower gave the observed wetting in 50 of 59 pairs, and wrongly said 'wets' in 9 and 'does not wet' in 0, while guessing that metals alone are wetted gets 50. No nitride, silica or passivated face was among these. A search of twice the effort from another seed, on 25 random pairs of this sort, ended over 0.1 eV lower for 8 of 129 structures and as much higher for 1 (by at most 1.2 eV, or 11% of that one's binding against free atoms). It found 6 forms that the first hadn't, and missed 3. With a denser mesh (and a metal one layer thicker) or a wider sheet, the binding per atom of 12 clusters of four against free atoms moved by at most 0.09 eV (2%). Heaped less flat moved by at most 0.11 eV (10% of its mean size), but for one case whose new search missed the lowest heap, by 2.0 eV.", "doubts": ["Some of these results are doubtful; see the notes after them."], "energies_eV": {"heaped less flat, for the whole cluster (positive if flat is lower)": {"r²SCAN+rVV10": -0.37, "PBEsol": -0.58, "rev-vdW-DF2": -0.57}, "binding per atom, against lone adatoms": {"r²SCAN+rVV10": 2.06, "PBEsol": 2.6, "rev-vdW-DF2": 2.49}, "binding of the last atom, against a lone adatom": {"r²SCAN+rVV10": 2.41, "PBEsol": 3.19, "rev-vdW-DF2": 3.12}, "energy per atom over the bulk metal": {"r²SCAN+rVV10": 1.95, "PBEsol": 2.0, "rev-vdW-DF2": 1.92}, "binding per atom, against free atoms": {"r²SCAN+rVV10": 4.81, "PBEsol": 5.71, "rev-vdW-DF2": 5.43}, "binding against two clusters, of 3 and 2 atoms": {"r²SCAN+rVV10": 2.47, "PBEsol": 2.97, "rev-vdW-DF2": 2.83}}, "agreement_on_the_sign": {"heaped less flat, for the whole cluster (positive if flat is lower)": "all 3 methods agree", "binding per atom, against lone adatoms": "all 3 methods agree"}, "structures_in_r²SCAN+rVV10": {"surface_cell_ang": [[11.87, 0.0], [-4.94, 11.03]], "flat": {"shape": "planar", "raised_atoms": 0, "distances_between_neighbours_ang": [2.32, 2.32, 2.43, 2.71, 2.88, 3.0, 3.05], "each_atom's_nearest_in_the_slab_ang": ["O 2.23", "O 2.19, O 2.22", "O 2.17", "O 2.22, O 2.26", "O 2.17"], "heights_over_the_clean_slab's_highest_atom_but_H_ang": [1.34, 0.94, 1.45, 0.91, 1.53], "largest_move_of_a_slab_atom_but_H_ang": 0.27, "bader_charge_e": 1.32, "atoms'_Hirshfeld_moments_muB": [-0.5, -0.2, 0.3, 0.4, 0.8], "moment_of_the_cell_muB": 1.0, "highest_filled_and_lowest_empty_level_on_the_mesh_from_the_vacuum_eV": [-3.81, -3.06], "binding_within_the_cluster_lifted_off_and_frozen_eV": 13.83, "binding_of_that_frozen_cluster_to_the_slab_eV": 9.83, "distance_to_its_periodic_image_ang": 7.5, "atoms_from_its_middle_ang": ["Nb 1.78 -0.57 0.10", "Nb -0.64 -1.72 -0.30", "Nb 1.92 1.74 0.22", "Nb -0.41 1.27 -0.32", "Nb -2.64 -0.71 0.30"], "nearest_slab_atoms_ang": ["O -3.65 -1.15 -1.57", "O 2.69 2.73 -1.55", "O -0.81 -3.71 -1.19", "O -0.38 3.33 -1.14", "O -1.16 -1.39 -2.43", "O 2.81 -1.28 -1.74", "O -0.48 1.08 -2.57", "Hf 0.80 -0.72 -2.61", "Hf -2.53 -3.01 -2.11", "Hf -2.44 0.47 -2.37", "Hf 0.88 2.67 -2.71", "Hf 3.84 0.71 -1.99", "O -3.00 2.56 -1.81"]}, "heaped": {"shape": "three-dimensional", "raised_atoms": 1, "distances_between_neighbours_ang": [2.42, 2.42, 2.45, 2.64, 2.65, 2.79, 2.83, 2.85, 3.09], "each_atom's_nearest_in_the_slab_ang": ["O 2.19, O 2.22", "O 2.18, O 2.22", "O 2.17", "Hf 3.15, O 3.47, O 3.62", "O 4.68"], "heights_over_the_clean_slab's_highest_atom_but_H_ang": [0.91, 1.04, 1.29, 2.11, 3.32], "largest_move_of_a_slab_atom_but_H_ang": 0.19, "bader_charge_e": 0.98, "atoms'_Hirshfeld_moments_muB": [0.2, 0.2, -0.1, -0.2, 0.8], "moment_of_the_cell_muB": 1.0, "highest_filled_and_lowest_empty_level_on_the_mesh_from_the_vacuum_eV": [-3.63, -2.82], "binding_within_the_cluster_lifted_off_and_frozen_eV": 16.15, "binding_of_that_frozen_cluster_to_the_slab_eV": 7.88, "distance_to_its_periodic_image_ang": 8.4, "atoms_from_its_middle_ang": ["Nb 0.08 1.53 -0.82", "Nb -0.43 -1.51 -0.69", "Nb 1.83 -0.60 -0.44", "Nb -1.76 0.52 0.37", "Nb 0.28 0.06 1.58"], "nearest_slab_atoms_ang": ["O 2.95 -1.02 -2.25", "O -1.01 -1.13 -2.76", "O -0.27 1.29 -2.98", "O -0.73 -3.48 -1.67", "O -0.09 3.57 -1.69", "Hf 0.97 -0.49 -3.12", "Hf 1.09 2.92 -3.27", "Hf -2.40 -2.77 -2.69", "Hf -2.29 0.66 -2.73"]}}, "lone_adatom": {"binding_against_the_free_atom_eV": {"r²SCAN+rVV10": 2.75, "PBEsol": 3.11, "rev-vdW-DF2": 2.94}, "in_r²SCAN+rVV10": {"each_atom's_nearest_in_the_slab_ang": ["O 2.03, O 2.15"], "heights_over_the_clean_slab's_highest_atom_but_H_ang": [0.73], "largest_move_of_a_slab_atom_but_H_ang": 0.31, "bader_charge_e": 0.51, "atoms'_Hirshfeld_moments_muB": [2.3], "moment_of_the_cell_muB": 3.0, "highest_filled_and_lowest_empty_level_on_the_mesh_from_the_vacuum_eV": [-3.82, -2.62]}}, "free_atom's_unpaired_electrons": {"r²SCAN+rVV10": 5.0, "PBEsol": 5.0, "rev-vdW-DF2": 5.0, "HSE06+D3(BJ)": 5.0}, "bulk_metal_cohesive_energy_eV": {"r²SCAN+rVV10": 6.76, "PBEsol": 7.7, "rev-vdW-DF2": 7.34}, "clean_slab_in_r²SCAN+rVV10": {"band_edges_from_the_vacuum_on_a_2x2_mesh_through_Gamma_eV": [-6.84, -2.35]}, "other_runs": "Those of the lone adatom, the clean slab and the other references are in this pair's record of two atoms, and each smaller cluster's in its own.", "notes_on_the_results": {"doubts": ["With 1 Nb a reacted structure lies lower in r²SCAN+rVV10, so the intact ones that the energies use are only metastable.", "The program questioned the state or energy of the free atom in PBEsol (fractionally_occupied_shell) and the free atom in rev-vdW-DF2 (fractionally_occupied_shell)."]}, "run_times": ["relaxations with a learned potential, and not DFT, 5 runs (113 atoms): 2 to 12 s each on one shared H100.", "search for a cluster's structures on the learned potential PET-MAD-S v1.6.0 (113 atoms): 543 s on 8 vCPUs (Intel Xeon).", "search for a cluster's structures on the learned potential PET-OMat-S v1.0.0 (113 atoms): 533 s on 8 vCPUs (Intel Xeon).", "r²SCAN+rVV10 points of a first look at a cluster, in the DFT code, 15 runs (113 atoms): 644 to 1,646 s each on 8 vCPUs (AMD EPYC, AMD EPYC 9755, Intel Xeon).", "r²SCAN+rVV10 points of a first look at a cluster (first steps chosen on PET-MAD-S v1.6.0, corrected to them), in the DFT code, 6 runs (113 atoms): 679 to 1,428 s each on 8 vCPUs (AMD EPYC, AMD EPYC 9755, Intel Xeon).", "r²SCAN+rVV10 points of a first look at a cluster (first steps chosen on PET-OMat-S v1.0.0, corrected to them), in the DFT code, 4 runs (113 atoms): 529 to 3,416 s each on 8 vCPUs (AMD EPYC, AMD EPYC 9755, Intel Xeon).", "r²SCAN+rVV10 points that relax a cluster (first steps chosen on PET-MAD-S v1.6.0, corrected to them), in the DFT code, 2 runs (113 atoms): 764 to 881 s each on 8 vCPUs (AMD EPYC, Intel Xeon).", "r²SCAN+rVV10 points that relax a cluster, in the DFT code, 4 runs (113 atoms): 525 to 2,579 s each on 8 vCPUs (AMD EPYC, AMD EPYC 9755, Intel Xeon).", "r²SCAN+rVV10 points that relax a cluster, with the search for lower states (first steps chosen on PET-MAD-S v1.6.0, corrected to them), in the DFT code (113 atoms): 3,516 s on 16 vCPUs (Intel Xeon).", "r²SCAN+rVV10 points that relax a cluster, with the search for lower states, in the DFT code, 2 runs (113 atoms): 2,362 to 4,197 s each on 16 vCPUs (AMD EPYC, Intel Xeon).", "PBEsol points that relax a cluster, with the search for lower states (first steps chosen on PET-MAD-S v1.6.0, corrected to them), in the DFT code (113 atoms): 1,200 s on 16 vCPUs (Intel Xeon).", "rev-vdW-DF2 points that relax a cluster, with the search for lower states (first steps chosen on PET-MAD-S v1.6.0, corrected to them), in the DFT code (113 atoms): 1,899 s on 16 vCPUs (Intel Xeon).", "r²SCAN+rVV10 single points of a cluster lifted off its slab, with the search for lower states, in the DFT code, 2 runs (5 atoms): 136 to 301 s each on 8 vCPUs (AMD EPYC, Intel Xeon).", "PBEsol points that relax a cluster, with the search for lower states, in the DFT code (113 atoms): 535 s on 16 vCPUs (AMD EPYC).", "rev-vdW-DF2 points that relax a cluster, with the search for lower states, in the DFT code (113 atoms): 991 s on 16 vCPUs (Intel Xeon)."]}